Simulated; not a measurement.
{"formula": "BaCuO2Br", "space_group": "Cmcm", "property": "elastic stiffness", "method": {"name": "r²SCAN, from the stresses under strains of about 1% with the atoms relaxed, at 0 K", "program": "dft", "known_error": "In our tests of r²SCAN on semiconductors and insulators without moments, the bulk modulus was typically 6% from the measured one (167 crystals), and the shear modulus 4%, mostly too high (57)."}, "notes": ["The constants are the independent ones, in Voigt's notation, with x along a and y in the plane of a and b.", "The first three moduli are a polycrystal's, as Hill's means of Reuss's and Voigt's bounds, and they give the sound speeds and the Debye temperature. The hydrostatic bulk modulus is a single crystal's, in the limit of zero pressure. The minimum conductivity is Cahill's estimate of what vibrations alone would carry in the same solid fully disordered, at high temperature, and isn't the crystal's.", "An elastically stable crystal can still have unstable vibrations.", "The remaining notes are on the crystal's structure and ground state.", "In our tests on oxides and fluorides of Cu or Ag that is beyond divalent, the gap in r²SCAN was typically 45 to 65% narrower than HSE06's, which may itself be too wide."], "caution": "Some of these results are doubtful; see the notes after them.", "structure": {"cell": {"a": 5.785, "b": 14.116, "c": 5.366}, "sites": [["Ba", "4c", 0, 0.1216, 0.25], ["Cu", "4c", 0, 0.4953, 0.25], ["O", "8e", 0.2874, 0, 0], ["Br", "4c", 0, 0.7415, 0.25]], "relaxed_in": "r²SCAN", "starting_structure": "a guess, made by putting other elements into another crystal's structure, and relaxing or resizing it with learned potentials"}, "values": {"bulk_modulus_GPa": 45.8, "shear_modulus_GPa": 20.1, "young_modulus_GPa": 52.6, "poisson_ratio": 0.31, "elastically_stable": true, "elastic_constants_GPa": {"C11": 96.4, "C12": 29.7, "C13": 38.3, "C22": 40.6, "C23": 28.3, "C33": 150, "C44": 13.6, "C55": 21.0, "C66": 14.6}, "density_g_per_cm3": 4.74, "hydrostatic_bulk_modulus_GPa": 38.4, "bulk_modulus_bounds_GPa": [38.4, 53.3], "shear_modulus_bounds_GPa": [17.7, 22.5], "universal_anisotropy_index": 1.8, "bulk_over_shear_modulus": 2.28, "young_moduli_along_x_y_z_GPa": [72.3, 29.4, 126], "linear_compressibilities_along_x_y_z_per_TPa": [3.15, 21.0, 1.9], "longitudinal_sound_speed_km_per_s": 3.91, "transverse_sound_speed_km_per_s": 2.06, "mean_sound_speed_km_per_s": 2.3, "debye_temperature_K": 245, "minimum_lattice_thermal_conductivity_W_per_m_K": 0.57}, "ground_state": {"method": "r²SCAN", "program": "dft", "energy_above_hull_meV_per_atom": 0, "magnetic_order": "none"}, "notes_on_the_results": {"notes": ["The crystal is so anisotropic that its polycrystal's bulk modulus, and what follows from that, is only a rough guide."]}, "run_times": {"this_property": ["r²SCAN relaxation in a fixed cell for the elastic constants, 6 runs (10 atoms, 90 k-points): from 13 s to 16 s (both of those: 4 steps) on 16 vCPUs (Intel Xeon), summing to 85 s.", "r²SCAN relaxation in a fixed cell for the elastic constants (10 atoms, 90 k-points, 2 steps): 24 s on 4 vCPUs (Intel Xeon).", "Together these used 24 vCPU-minutes."]}}